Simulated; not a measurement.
{"material": "Fm-3m CaO(100) on Ia-3d Gd₃Ga₅O₁₂(110)", "family": "junctions of semiconductors and insulators", "design": {"substrate": "Gd3Ga5O12", "film": "CaO", "fit": 1}, "method": "One abrupt interface between two stoichiometric slabs in vacuum, at 0 K, with the film strained to the substrate. Indices are on the axes of each space group's standard setting. Each crystal was relaxed beforehand in r²SCAN+rVV10 in VASP. The learned potential PET-MAD ranked its faces and endings, and with D3 chose the arrangement, and but for magnetic metals and some other magnets set the film's thinning and inner displacements and each slab's far face, which DFT holds as they are. r²SCAN+rVV10 in our DFT code (PAW, 480 eV, dipole correction) relaxed up to 6 Å on each side of the interface, and the same atoms of each slab alone, for up to three pairs of endings. The values are those of the pair with the highest work of separation less the cost of its two cuts, which is the potential's less what the bare slabs gain in DFT. Band edges are those of the unstrained bulk crystals in HSE06, plus any spin–orbit shift from r²SCAN in VASP, lined up by the atoms' potentials in each slab's middle, and followed to the interface along any field there.", "check_against_measurements": {"summary": "The valence offsets were compared with published measurements on 103 pairs, whatever face was measured, and the conduction offsets on 40, many of them derived from measured gaps. They were 0.91 and 0.93 eV off (root mean square). Half of the valence offsets were within 0.38 eV, but 19 missed by over 1 eV, and the worst by 3.9 eV. Sorted afterwards, those with a face that is said to be made neutral by a partly filled plane, or with a warning of a field, did no better than predicting no change, and those with a gap of over 6 eV were about 1.2 eV off. The work and the dipole are unchecked. About a fifth of the library was added after this comparison: most of its magnets, ordered alloys and semimetals, every crystal of over 24 atoms, and those with Pr, Nd or a noble gas.", "properties": {"valence offset": {"bar": "missed, with a mean error in a change of 0.92 eV, against a bar of 0.35 and 1.76 for predicting no change", "least_change_taken_as_resolved": "0.95 eV"}, "conduction offset": {"bar": "missed, with a mean error in a change of 0.70 eV, against a bar of 0.35 and 1.42 for predicting no change", "least_change_taken_as_resolved": "0.95 eV"}}}, "known_limit": "Where our DFT code holds a lanthanide's 4f shell in the core, it uses pslibrary's PAW files with an added f projector. That projector was set by agreement with VASP, so a repeat in VASP isn't wholly independent. Our DFT code often warns that a k-mesh, which is shifted off Γ, lacks the crystal's symmetry. For 107 bulk crystals with that warning, the HSE06 gaps were within 0.1 eV of VASP's. Its effect on the slabs is untested.", "warnings": ["The 4f electrons of Gd are held in the core, as for a trivalent atom, by pslibrary's PAW files with an added f projector that was set by agreement with VASP.", "Only those faces of Gd₃Ga₅O₁₂ that have small cells were tried, so it may have one of lower energy.", "Nothing tests how far the two crystals would react in time, or whether this interface could be grown. Other faces, endings or oxygen contents can give very different values."], "caution": "Some of these results are doubtful; see the notes after them.", "substrate": {"formula": "Gd3Ga5O12", "space_group": "Ia-3d", "lattice_lengths_A": [12.321, 12.321, 12.321], "face": "(110)", "cells_in_the_ending": 1, "outer_planes_before_relaxing": "O, GdGa at 0.4 Å, O₃ at 0.9 Å, Gd₂Ga₂O₄ at 1.6 Å (the cut goes through a plane of O₄, and leaves it partly filled, with O)", "on_the_relaxed_bare_face": "each element's outermost atom lies at a depth of 0.0 Å for O, 0.7 Å for Gd and 0.7 Å for Ga", "hse06_gap_eV": 5.2, "r2scan_rvv10_gap_without_spin_orbit_coupling_eV": 4.09, "spin_orbit_coupling_included": true, "bare_ionisation_energy_eV": 6.67, "bare_electron_affinity_eV": 1.47}, "film": {"formula": "CaO", "space_group": "Fm-3m", "lattice_lengths_A": [4.793, 4.793, 4.793], "face": "(100)", "cells_in_the_ending": 1, "outer_planes_before_relaxing": "CaO, CaO at 2.4 Å", "on_the_relaxed_bare_face": "each element's outermost atom lies at a depth of 0.0 Å for Ca and 0.0 Å for O", "note": "The lattice lengths are the unstrained crystal's, and the bare levels the strained film's.", "hse06_gap_eV": 5.31, "r2scan_rvv10_gap_without_spin_orbit_coupling_eV": 4.16, "spin_orbit_coupling_included": false, "bare_ionisation_energy_eV": 5.36, "bare_electron_affinity_eV": 0.05}, "fit": "9 cells of CaO(100) on 1 of Gd₃Ga₅O₁₂(110), with [01-2] along [1-1-1], in 107.3 Å² and 344 atoms; the film is strained by +4.9% and −1.1% in the plane and −0.8% along its normal", "values": {"valence_offset_eV": 0.63, "conduction_offset_eV": 0.74, "work_of_separation_J_per_m2": 1.56, "shortest_distance_across_A": 1.86, "interface_dipole_eV": -0.69, "alignment": "staggered (type II), with the lower conduction edge in Gd₃Ga₅O₁₂ and the higher valence edge in CaO"}, "standard_errors": {}, "definitions": {"valence_offset_eV": "The film's valence edge less the substrate's.", "conduction_offset_eV": "The film's conduction edge less the substrate's.", "work_of_separation_J_per_m2": "The energy to part the interface into two relaxed slabs, with the film still strained.", "shortest_distance_across_A": "The shortest distance between an atom of the substrate and one of the film.", "interface_dipole_eV": "How far joining raises the film's levels against the substrate's, from where a common vacuum level puts them."}, "search": ["the learned potential PET-MAD, with D3's dispersion, relaxed 32 placings, and has a work of separation of 1.60 J/m² for this one", "Gd₃Ga₅O₁₂ ends, before relaxing and in one cell of its face, in O, GdGa at 0.4 Å, O₃ at 0.9 Å, Gd₂Ga₂O₄ at 1.6 Å (the cut goes through a plane of O₄, and leaves it partly filled, with O)", "CaO ends, before relaxing and in one cell of its face, in CaO, CaO at 2.4 Å", "the potential has no spin, and was given Y in place of Gd"], "other_endings": [], "bonding": "shortest distance across 1.86 Å (O–Ga, the film's atom first); contacts within 1.17 times their covalent radii and 0.7 Å of both atoms' shortest: O–Ga 1.9 per nm² at 1.86–1.89 Å, Ca–O 11.2 per nm² at 2.21–2.83 Å, O–Gd 3.7 per nm² at 2.25–2.49 Å, Ca–Ga 0.9 per nm² at 2.98 Å", "structure": {"cell_A": [[10.67, 0.0, 0.0], [-3.557, 10.06, 0.0], [0.0, 0.0, 53.76]], "symbols": "O Gd Ga O O O Gd Gd Ga Ga O O O O O O O O Ga Ga Ga Ga O O O O O O O O Gd Gd Ga Ga O O O O Gd Gd Ga Ga O O O O Gd Gd Ga Ga O O O O O O O O Ga Ga Ga Ga O O O O O O O O Gd Gd Ga Ga O O O O Gd Gd Ga Ga O O O O Gd Gd Ga Ga O O O O O O O O Ga Ga Ga Ga O O O O O O O O Gd Gd Ga Ga O O O O Gd Gd Ga Ga O O O O Gd Gd Ga Ga O O O O O O O O Ga Ga Ga Ga O O O O O O O O Gd Gd Ga Ga O O O O Gd Gd Ga Ga O O O O Gd Gd Ga Ga O O O O O O O O Ga Ga Ga Ga O O O O O O O O Gd Gd Ga Ga O O O Gd Ga O Ca O Ca O Ca O Ca O Ca O Ca O Ca O Ca O Ca O Ca O Ca O Ca O Ca O Ca O Ca O Ca O Ca O Ca O Ca O Ca O Ca O Ca O Ca O Ca O Ca O Ca O Ca O Ca O Ca O Ca O Ca O Ca O Ca O Ca O Ca O Ca O Ca O Ca O Ca O Ca O Ca O Ca O Ca O Ca O Ca O Ca O Ca O Ca O Ca O Ca O Ca O Ca O Ca O Ca O Ca O Ca O Ca O Ca O Ca O Ca O Ca O Ca O Ca O Ca O Ca O Ca O Ca O Ca O Ca O Ca O Ca O Ca O", "substrate_atoms": 200, "positions_from_the_learned_potential_A": [[2.56, 2.53, 6.85], [6.32, 5.04, 7.55], [4.1, 2.23, 7.56], [5.38, 1.04, 7.65], [2.32, 5.17, 7.92], [-0.43, 5.06, 7.85], [0.99, 3.29, 8.14], [0.98, 6.77, 8.38], [4.29, 8.15, 8.53], [8.16, 1.79, 8.46], [9.82, 1.32, 8.12], [2.63, 8.53, 8.2], [7.59, 6.22, 8.61], [4.85, 3.75, 8.48], [4.89, 6.44, 8.52], [7.63, 3.52, 8.47], [0.24, 8.87, 9.09], [1.49, 1.21, 9.2], [-0.01, 0.18, 9.48], [-1.66, 5.09, 9.29], [3.52, 5.0, 9.34], [1.76, 10.02, 9.21], [7.11, 1.03, 9.72], [5.54, 8.97, 9.52], [2.28, 3.66, 10.11], [-0.49, 6.43, 10.16], [-0.56, 3.7, 10.18], [2.34, 6.36, 10.24], [-2.67, 8.69, 10.38], [4.42, 1.46, 10.38], [6.35, 6.92, 10.42], [6.22, 3.09, 10.46], [2.61, 1.88, 10.46], [-0.85, 8.24, 10.38], [4.83, 4.97, 10.84], [7.64, 5.02, 10.89], [2.27, 9.33, 11.13], [10.12, 0.77, 11.21], [0.89, 5.03, 11.52], [7.97, 0.0, 11.62], [2.67, 7.58, 11.56], [9.74, 2.55, 11.55], [4.48, 7.76, 11.9], [7.96, 2.33, 11.95], [-0.49, 8.73, 12.15], [2.25, 1.33, 12.18], [4.44, 0.62, 12.58], [-2.65, 9.42, 12.63], [8.01, 5.63, 12.59], [4.44, 4.42, 12.57], [5.45, 2.86, 12.62], [7.01, 7.2, 12.61], [0.12, 3.26, 12.87], [1.66, 6.8, 12.87], [-0.87, 5.91, 12.97], [2.65, 4.15, 12.97], [5.8, 9.47, 13.46], [6.64, 0.59, 13.46], [7.11, 2.51, 13.69], [1.78, 2.51, 13.69], [5.34, 7.54, 13.69], [0.0, 7.54, 13.69], [4.87, 5.62, 13.93], [7.58, 4.44, 13.93], [0.87, 9.18, 14.42], [0.91, 0.88, 14.42], [3.43, 1.77, 14.51], [-1.66, 8.29, 14.51], [8.77, 2.18, 14.75], [3.68, 7.88, 14.75], [-0.89, 4.4, 14.78], [2.67, 5.66, 14.78], [2.67, 9.43, 14.78], [9.78, 0.63, 14.78], [0.47, 6.38, 15.24], [1.31, 3.68, 15.24], [6.21, 7.36, 15.48], [6.24, 2.7, 15.48], [2.67, 0.0, 15.87], [6.22, 5.03, 15.87], [-2.67, 7.54, 15.87], [4.45, 2.51, 15.87], [8.42, 5.79, 16.27], [4.03, 4.27, 16.27], [9.42, 0.05, 16.5], [3.03, 10.01, 16.5], [4.45, 8.17, 16.96], [8.0, 1.89, 16.96], [0.89, 3.14, 16.96], [0.89, 6.92, 16.96], [2.69, 6.48, 16.99], [-0.91, 3.58, 16.99], [4.08, 1.31, 17.23], [-2.3, 8.75, 17.23], [1.25, 1.37, 17.32], [0.52, 8.69, 17.32], [7.24, 3.95, 17.81], [5.21, 6.11, 17.81], [3.56, 5.03, 18.05], [5.34, 0.0, 18.05], [0.0, 0.0, 18.05], [-1.78, 5.03, 18.05], [-0.12, 6.11, 18.28], [1.9, 3.95, 18.28], [5.86, 8.69, 18.78], [6.59, 1.37, 18.78], [3.03, 8.75, 18.87], [9.42, 1.31, 18.87], [4.43, 3.58, 19.1], [8.02, 6.48, 19.1], [2.67, 1.89, 19.14], [-0.89, 8.17, 19.14], [6.22, 6.92, 19.14], [6.22, 3.14, 19.14], [-2.3, 10.01, 19.6], [4.08, 0.05, 19.6], [-1.31, 4.27, 19.83], [3.09, 5.79, 19.83], [8.0, 0.0, 20.23], [0.89, 5.03, 20.23], [-0.89, 2.51, 20.23], [2.67, 7.54, 20.23], [0.91, 2.7, 20.62], [0.87, 7.36, 20.62], [6.64, 3.68, 20.86], [5.8, 6.38, 20.86], [8.0, 5.66, 21.32], [4.45, 4.4, 21.32], [4.45, 0.63, 21.32], [-2.67, 9.43, 21.32], [-1.66, 7.88, 21.35], [3.43, 2.18, 21.35], [3.68, 8.29, 21.58], [8.77, 1.77, 21.58], [6.24, 0.88, 21.68], [6.21, 9.18, 21.68], [2.25, 4.44, 22.17], [-0.47, 5.62, 22.17], [0.0, 7.54, 22.41], [5.34, 7.54, 22.41], [1.78, 2.51, 22.41], [7.11, 2.51, 22.41], [1.31, 0.59, 22.64], [0.47, 9.47, 22.64], [7.98, 4.15, 23.13], [4.46, 5.91, 23.13], [6.99, 6.8, 23.23], [5.46, 3.26, 23.23], [1.64, 7.2, 23.5], [0.13, 2.84, 23.54], [2.66, 9.36, 23.43], [9.78, 0.64, 23.49], [-0.87, 4.4, 23.52], [2.66, 5.68, 23.49], [7.57, 1.28, 23.84], [4.87, 8.71, 23.96], [2.64, 2.34, 24.16], [-0.88, 7.81, 24.16], [6.24, 5.02, 24.58], [2.65, 0.0, 24.49], [4.41, 2.56, 24.54], [-2.64, 7.55, 24.53], [4.79, 0.77, 24.82], [-3.1, 9.33, 24.96], [2.39, 5.1, 25.23], [-0.44, 4.99, 25.22], [1.14, 3.31, 25.72], [1.03, 6.87, 25.88], [4.44, 8.1, 25.66], [7.75, 1.9, 25.5], [9.58, 1.51, 25.81], [2.65, 8.62, 25.66], [7.72, 6.32, 25.86], [4.85, 3.69, 25.91], [4.94, 6.37, 25.98], [7.6, 3.63, 26.03], [0.15, 8.97, 26.55], [1.71, 1.12, 26.5], [-3.36, 9.94, 26.75], [-1.66, 5.1, 26.78], [3.65, 5.16, 26.91], [5.18, 0.07, 26.51], [6.81, 0.93, 26.76], [5.5, 8.81, 27.02], [2.61, 3.58, 27.57], [-0.52, 6.5, 27.56], [-0.31, 3.83, 27.57], [2.48, 6.49, 27.56], [-2.58, 8.6, 27.84], [4.46, 1.23, 27.89], [6.52, 6.78, 27.74], [6.04, 3.13, 27.81], [2.66, 1.78, 27.98], [-0.79, 8.26, 28.0], [5.03, 5.02, 28.29], [7.78, 5.13, 28.27], [10.32, 0.83, 28.29], [8.02, 0.01, 28.48], [9.5, 2.3, 27.56], [7.98, 2.19, 28.53], [5.25, 2.77, 46.91], [7.42, 1.66, 46.88], [7.42, 1.66, 44.57], [5.25, 2.78, 44.57], [5.25, 2.78, 42.2], [7.42, 1.66, 42.2], [7.42, 1.66, 39.83], [5.25, 2.78, 39.83], [5.25, 2.78, 37.45], [7.42, 1.66, 37.45], [7.42, 1.66, 35.07], [5.25, 2.78, 35.07], [5.21, 2.8, 32.68], [7.36, 1.63, 32.84], [7.55, 1.98, 30.68], [5.45, 2.81, 30.23], [2.09, 1.66, 46.91], [4.26, 0.54, 46.88], [4.26, 0.54, 44.57], [2.09, 1.66, 44.57], [2.09, 1.66, 42.2], [4.26, 0.54, 42.2], [4.26, 0.54, 39.83], [2.09, 1.66, 39.83], [2.09, 1.66, 37.45], [4.26, 0.54, 37.45], [4.26, 0.54, 35.07], [2.09, 1.66, 35.07], [2.11, 1.66, 32.63], [4.27, 0.52, 32.54], [4.44, 0.53, 30.12], [2.2, 1.62, 29.81], [9.6, 0.54, 46.91], [-2.46, 9.48, 46.88], [-2.46, 9.48, 44.57], [9.59, 0.54, 44.57], [9.6, 0.54, 42.2], [-2.46, 9.48, 42.2], [-2.46, 9.48, 39.83], [9.6, 0.54, 39.83], [9.6, 0.54, 37.45], [-2.46, 9.48, 37.45], [-2.46, 9.48, 35.07], [9.6, 0.54, 35.07], [9.61, 0.52, 32.73], [-2.46, 9.49, 32.55], [-2.83, 9.53, 30.01], [9.17, 0.25, 30.52], [4.07, 6.13, 46.91], [6.24, 5.01, 46.88], [6.24, 5.01, 44.57], [4.06, 6.13, 44.57], [4.06, 6.13, 42.2], [6.24, 5.01, 42.2], [6.24, 5.01, 39.83], [4.06, 6.13, 39.83], [4.06, 6.13, 37.45], [6.24, 5.01, 37.45], [6.24, 5.01, 35.07], [4.06, 6.13, 35.07], [3.98, 6.05, 32.77], [6.25, 5.02, 32.71], [6.26, 5.04, 30.38], [3.92, 6.14, 30.58], [0.9, 5.01, 46.91], [3.07, 3.89, 46.88], [3.08, 3.89, 44.57], [0.9, 5.01, 44.57], [0.9, 5.01, 42.2], [3.07, 3.89, 42.2], [3.07, 3.89, 39.83], [0.9, 5.01, 39.83], [0.9, 5.01, 37.45], [3.07, 3.89, 37.45], [3.07, 3.89, 35.07], [0.9, 5.01, 35.07], [0.94, 5.08, 32.6], [3.09, 3.82, 32.7], [3.17, 4.15, 29.91], [0.94, 4.99, 30.35], [8.41, 3.89, 46.91], [-0.09, 2.77, 46.88], [-0.08, 2.78, 44.57], [8.41, 3.89, 44.57], [8.41, 3.89, 42.2], [-0.09, 2.78, 42.2], [-0.09, 2.78, 39.83], [8.41, 3.89, 39.83], [8.41, 3.89, 37.45], [-0.09, 2.78, 37.45], [-0.09, 2.78, 35.07], [8.41, 3.89, 35.07], [8.49, 4.03, 32.81], [0.0, 2.7, 32.63], [-0.0, 2.95, 30.22], [8.62, 3.91, 30.67], [2.88, 9.48, 46.91], [5.05, 8.36, 46.88], [5.05, 8.36, 44.57], [2.88, 9.48, 44.57], [2.88, 9.48, 42.2], [5.05, 8.36, 42.2], [5.05, 8.36, 39.83], [2.88, 9.48, 39.83], [2.88, 9.48, 37.45], [5.05, 8.36, 37.45], [5.05, 8.36, 35.07], [2.88, 9.48, 35.07], [2.84, 9.45, 32.73], [5.02, 8.32, 32.84], [4.87, 8.13, 30.69], [2.94, 9.36, 29.93], [-0.28, 8.36, 46.91], [1.89, 7.24, 46.88], [1.89, 7.25, 44.57], [-0.29, 8.36, 44.57], [-0.28, 8.36, 42.2], [1.89, 7.25, 42.2], [1.89, 7.25, 39.83], [-0.28, 8.36, 39.83], [-0.28, 8.36, 37.45], [1.89, 7.25, 37.45], [1.89, 7.25, 35.07], [-0.28, 8.36, 35.07], [-0.28, 8.33, 32.57], [1.84, 7.32, 32.75], [1.95, 7.04, 29.69], [-0.3, 8.45, 29.78], [7.23, 7.24, 46.91], [-1.27, 6.13, 46.88], [-1.27, 6.13, 44.57], [7.22, 7.25, 44.57], [7.22, 7.25, 42.2], [-1.27, 6.13, 42.2], [-1.27, 6.13, 39.83], [7.22, 7.25, 39.83], [7.22, 7.25, 37.45], [-1.27, 6.13, 37.45], [-1.27, 6.13, 35.07], [7.22, 7.25, 35.07], [7.27, 7.25, 32.66], [-1.28, 6.22, 32.71], [-1.23, 5.79, 29.82], [6.89, 7.29, 30.14]], "relaxed_positions_A": [[2.56, 2.53, 6.85], [6.32, 5.04, 7.55], [4.1, 2.23, 7.56], [5.38, 1.04, 7.65], [2.32, 5.17, 7.92], [-0.43, 5.06, 7.85], [0.99, 3.29, 8.14], [0.98, 6.77, 8.38], [4.29, 8.15, 8.53], [8.16, 1.79, 8.46], [9.82, 1.32, 8.12], [2.63, 8.53, 8.2], [7.59, 6.22, 8.61], [4.85, 3.75, 8.48], [4.89, 6.44, 8.52], [7.63, 3.52, 8.47], [0.24, 8.87, 9.09], [1.49, 1.21, 9.2], [-0.01, 0.18, 9.48], [-1.66, 5.09, 9.29], [3.52, 5.0, 9.34], [1.76, 10.02, 9.21], [7.11, 1.03, 9.72], [5.54, 8.97, 9.52], [2.28, 3.66, 10.11], [-0.49, 6.43, 10.16], [-0.56, 3.7, 10.18], [2.34, 6.36, 10.24], [-2.67, 8.69, 10.38], [4.42, 1.46, 10.38], [6.35, 6.92, 10.42], [6.22, 3.09, 10.46], [2.61, 1.88, 10.46], [-0.85, 8.24, 10.38], [4.83, 4.97, 10.84], [7.64, 5.02, 10.89], [2.27, 9.33, 11.13], [10.12, 0.77, 11.21], [0.89, 5.03, 11.52], [7.97, 0.0, 11.62], [2.67, 7.58, 11.56], [9.74, 2.55, 11.55], [4.48, 7.76, 11.9], [7.96, 2.33, 11.95], [-0.49, 8.73, 12.15], [2.25, 1.33, 12.18], [4.44, 0.62, 12.58], [-2.65, 9.42, 12.63], [8.01, 5.63, 12.59], [4.44, 4.42, 12.57], [5.45, 2.86, 12.62], [7.01, 7.2, 12.61], [0.12, 3.26, 12.87], [1.66, 6.8, 12.87], [-0.87, 5.91, 12.97], [2.65, 4.15, 12.97], [5.8, 9.47, 13.46], [6.64, 0.59, 13.46], [7.11, 2.51, 13.69], [1.78, 2.51, 13.69], [5.34, 7.54, 13.69], [0.0, 7.54, 13.69], [4.87, 5.62, 13.93], [7.58, 4.44, 13.93], [0.87, 9.18, 14.42], [0.91, 0.88, 14.42], [3.43, 1.77, 14.51], [-1.66, 8.29, 14.51], [8.77, 2.18, 14.75], [3.68, 7.88, 14.75], [-0.89, 4.4, 14.78], [2.67, 5.66, 14.78], [2.67, 9.43, 14.78], [9.78, 0.63, 14.78], [0.47, 6.38, 15.24], [1.31, 3.68, 15.24], [6.21, 7.36, 15.48], [6.24, 2.7, 15.48], [2.67, 0.0, 15.87], [6.22, 5.03, 15.87], [-2.67, 7.54, 15.87], [4.45, 2.51, 15.87], [8.42, 5.79, 16.27], [4.03, 4.27, 16.27], [9.42, 0.05, 16.5], [3.03, 10.01, 16.5], [4.45, 8.17, 16.96], [8.0, 1.89, 16.96], [0.89, 3.14, 16.96], [0.89, 6.92, 16.96], [2.69, 6.48, 16.99], [-0.91, 3.58, 16.99], [4.08, 1.31, 17.23], [-2.3, 8.75, 17.23], [1.25, 1.37, 17.32], [0.52, 8.69, 17.32], [7.24, 3.95, 17.81], [5.21, 6.11, 17.81], [3.56, 5.03, 18.05], [5.34, 0.0, 18.05], [0.0, 0.0, 18.05], [-1.78, 5.03, 18.05], [-0.12, 6.11, 18.28], [1.9, 3.95, 18.28], [5.86, 8.69, 18.78], [6.59, 1.37, 18.78], [3.03, 8.75, 18.87], [9.42, 1.31, 18.87], [4.43, 3.58, 19.1], [8.02, 6.48, 19.1], [2.67, 1.89, 19.14], [-0.89, 8.17, 19.14], [6.22, 6.92, 19.14], [6.22, 3.14, 19.14], [-2.3, 10.01, 19.6], [4.08, 0.05, 19.6], [-1.31, 4.27, 19.83], [3.09, 5.79, 19.83], [8.0, 0.0, 20.23], [0.89, 5.03, 20.23], [-0.89, 2.51, 20.23], [2.67, 7.54, 20.23], [0.91, 2.7, 20.62], [0.87, 7.36, 20.62], [6.64, 3.68, 20.86], [5.8, 6.38, 20.86], [8.0, 5.66, 21.32], [4.45, 4.4, 21.32], [4.45, 0.63, 21.32], [-2.67, 9.43, 21.32], [-1.66, 7.88, 21.35], [3.43, 2.18, 21.35], [3.68, 8.29, 21.58], [8.77, 1.77, 21.58], [6.24, 0.88, 21.68], [6.21, 9.18, 21.68], [2.25, 4.44, 22.17], [-0.47, 5.62, 22.17], [0.0, 7.54, 22.41], [5.34, 7.54, 22.41], [1.78, 2.51, 22.41], [7.11, 2.51, 22.41], [1.31, 0.59, 22.64], [0.47, 9.47, 22.64], [7.98, 4.15, 23.13], [4.46, 5.91, 23.13], [6.99, 6.8, 23.23], [5.46, 3.26, 23.23], [1.64, 7.19, 23.5], [0.13, 2.85, 23.53], [2.66, 9.36, 23.46], [9.78, 0.65, 23.52], [-0.87, 4.41, 23.53], [2.66, 5.67, 23.5], [7.56, 1.3, 23.86], [4.88, 8.7, 23.97], [2.64, 2.34, 24.15], [-0.88, 7.78, 24.16], [6.23, 5.02, 24.61], [2.65, -0.0, 24.52], [4.41, 2.57, 24.55], [-2.64, 7.55, 24.55], [4.81, 0.78, 24.84], [-3.1, 9.32, 24.99], [2.41, 5.09, 25.24], [-0.46, 4.99, 25.24], [1.13, 3.3, 25.75], [1.01, 6.86, 25.91], [4.45, 8.1, 25.68], [7.75, 1.92, 25.52], [9.59, 1.54, 25.83], [2.67, 8.62, 25.71], [7.73, 6.34, 25.89], [4.83, 3.67, 25.93], [4.92, 6.37, 26.01], [7.6, 3.65, 26.05], [0.15, 8.97, 26.59], [1.73, 1.11, 26.53], [-3.36, 9.93, 26.79], [-1.68, 5.09, 26.82], [3.64, 5.16, 26.95], [5.18, 0.07, 26.54], [6.81, 0.95, 26.78], [5.54, 8.84, 27.01], [2.62, 3.57, 27.62], [-0.55, 6.5, 27.6], [-0.32, 3.84, 27.6], [2.47, 6.48, 27.61], [-2.57, 8.61, 27.89], [4.46, 1.21, 27.93], [6.51, 6.79, 27.81], [6.02, 3.11, 27.86], [2.66, 1.77, 28.02], [-0.78, 8.26, 28.04], [5.01, 5.04, 28.33], [7.78, 5.09, 28.31], [10.34, 0.84, 28.32], [8.01, -0.0, 28.52], [9.5, 2.3, 27.59], [7.99, 2.19, 28.57], [5.24, 2.76, 46.96], [7.42, 1.65, 46.93], [7.42, 1.65, 44.62], [5.24, 2.77, 44.62], [5.24, 2.77, 42.25], [7.42, 1.65, 42.25], [7.42, 1.65, 39.87], [5.24, 2.77, 39.87], [5.24, 2.77, 37.5], [7.42, 1.65, 37.5], [7.42, 1.65, 35.12], [5.24, 2.77, 35.12], [5.21, 2.79, 32.74], [7.37, 1.63, 32.88], [7.54, 1.95, 30.73], [5.44, 2.8, 30.27], [2.08, 1.65, 46.96], [4.25, 0.53, 46.93], [4.26, 0.53, 44.62], [2.08, 1.65, 44.62], [2.08, 1.65, 42.25], [4.25, 0.53, 42.25], [4.25, 0.53, 39.87], [2.08, 1.65, 39.87], [2.08, 1.65, 37.5], [4.25, 0.53, 37.5], [4.25, 0.53, 35.12], [2.08, 1.65, 35.12], [2.11, 1.65, 32.7], [4.26, 0.51, 32.59], [4.42, 0.52, 30.18], [2.2, 1.61, 29.84], [9.59, 0.53, 46.96], [-2.46, 9.47, 46.93], [-2.46, 9.47, 44.62], [9.59, 0.53, 44.62], [9.59, 0.53, 42.25], [-2.46, 9.47, 42.25], [-2.46, 9.47, 39.87], [9.59, 0.53, 39.87], [9.59, 0.53, 37.5], [-2.46, 9.47, 37.5], [-2.46, 9.47, 35.12], [9.59, 0.53, 35.12], [9.6, 0.52, 32.78], [-2.47, 9.48, 32.59], [-2.82, 9.53, 30.07], [9.19, 0.25, 30.56], [4.06, 6.12, 46.96], [6.23, 5.0, 46.93], [6.23, 5.0, 44.62], [4.05, 6.12, 44.62], [4.06, 6.12, 42.25], [6.23, 5.0, 42.25], [6.23, 5.0, 39.87], [4.06, 6.12, 39.87], [4.06, 6.12, 37.5], [6.23, 5.0, 37.5], [6.23, 5.0, 35.12], [4.06, 6.12, 35.12], [3.97, 6.04, 32.82], [6.24, 5.01, 32.75], [6.27, 5.03, 30.43], [3.92, 6.15, 30.62], [0.9, 5.0, 46.96], [3.07, 3.88, 46.93], [3.07, 3.88, 44.62], [0.89, 5.0, 44.62], [0.89, 5.0, 42.25], [3.07, 3.88, 42.25], [3.07, 3.88, 39.87], [0.89, 5.0, 39.87], [0.89, 5.0, 37.5], [3.07, 3.88, 37.5], [3.07, 3.88, 35.12], [0.89, 5.0, 35.12], [0.93, 5.07, 32.65], [3.08, 3.81, 32.73], [3.16, 4.14, 29.97], [0.94, 4.97, 30.39], [8.41, 3.88, 46.96], [-0.09, 2.76, 46.93], [-0.09, 2.77, 44.62], [8.4, 3.88, 44.62], [8.4, 3.88, 42.25], [-0.09, 2.77, 42.25], [-0.09, 2.77, 39.87], [8.4, 3.88, 39.87], [8.4, 3.88, 37.5], [-0.09, 2.77, 37.5], [-0.09, 2.77, 35.12], [8.4, 3.88, 35.12], [8.48, 4.01, 32.85], [-0.01, 2.69, 32.67], [-0.01, 2.93, 30.27], [8.6, 3.9, 30.72], [2.87, 9.47, 46.96], [5.04, 8.35, 46.93], [5.05, 8.35, 44.62], [2.87, 9.47, 44.62], [2.87, 9.47, 42.25], [5.04, 8.35, 42.25], [5.04, 8.35, 39.87], [2.87, 9.47, 39.87], [2.87, 9.47, 37.5], [5.04, 8.35, 37.5], [5.04, 8.35, 35.12], [2.87, 9.47, 35.12], [2.83, 9.44, 32.78], [5.02, 8.31, 32.88], [4.87, 8.13, 30.74], [2.93, 9.38, 30.02], [-0.29, 8.35, 46.96], [1.88, 7.23, 46.93], [1.89, 7.24, 44.62], [-0.29, 8.35, 44.62], [-0.29, 8.35, 42.25], [1.88, 7.24, 42.25], [1.88, 7.24, 39.87], [-0.29, 8.35, 39.87], [-0.29, 8.35, 37.5], [1.88, 7.24, 37.5], [1.88, 7.24, 35.12], [-0.29, 8.35, 35.12], [-0.29, 8.32, 32.64], [1.83, 7.3, 32.78], [1.93, 7.03, 29.76], [-0.29, 8.44, 29.82], [7.22, 7.23, 46.96], [-1.28, 6.12, 46.93], [-1.28, 6.12, 44.62], [7.22, 7.24, 44.62], [7.22, 7.24, 42.25], [-1.28, 6.12, 42.25], [-1.28, 6.12, 39.87], [7.22, 7.24, 39.87], [7.22, 7.24, 37.5], [-1.28, 6.12, 37.5], [-1.28, 6.12, 35.12], [7.22, 7.24, 35.12], [7.26, 7.24, 32.72], [-1.28, 6.2, 32.75], [-1.23, 5.79, 29.87], [6.9, 7.28, 30.19]], "largest_force_eV_per_A": 0.074}, "notes_on_the_results": {"warnings": ["Gd₃Ga₅O₁₂'s bare levels, and so the dipole, are those of its partly filled plane, and may be far from a real surface's. So may the line-up, where the crystals hardly bond.", "The joined cell has rearranged, moving an atom of Ga in Gd₃Ga₅O₁₂ by 1.4 Å, and another search could end elsewhere."]}, "run_times": ["structure search with the learned potential PET-MAD and D3 (344 atoms): 875 s on 16 vCPUs (Intel Xeon).", "r²SCAN+rVV10 potentials and edges of a bulk crystal in our DFT code (80 atoms): 51 s on 16 vCPUs (Intel Xeon).", "HSE06 band edges of a bulk crystal in our DFT code (80 atoms): 494 s on 60 vCPUs (AMD EPYC).", "r²SCAN+rVV10 potentials and edges of a bulk crystal in our DFT code (2 atoms): 4 s on 16 vCPUs (AMD EPYC).", "HSE06 band edges of a bulk crystal in our DFT code (2 atoms): 9 s on 16 vCPUs (AMD EPYC).", "r²SCAN+rVV10 relaxation of a slab in our DFT code, 3 runs (200 to 344 atoms): 3,014 to 12,547 s each on 16 vCPUs (Intel Xeon).", "r²SCAN+rVV10 single point of a slab in our DFT code, 2 runs (200 to 344 atoms): 717 to 4,546 s each on 16 vCPUs (AMD EPYC, Intel Xeon).", "r²SCAN+rVV10 relaxation of a slab in our DFT code (144 atoms): 97 s on 16 vCPUs (Intel Xeon).", "r²SCAN+rVV10 single point of a slab in our DFT code (144 atoms): 57 s on 16 vCPUs (Intel Xeon)."]}